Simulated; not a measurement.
{"material": "Im-3m Ta(110) on F-43m SiGe(110)", "family": "metals on semiconductors and insulators", "design": {"substrate": "SiGe", "film": "Ta", "fit": 1}, "method": "One abrupt interface between two stoichiometric slabs in vacuum, at 0 K, with the film strained to the substrate. Indices are on the axes of each space group's standard setting. Each crystal was relaxed beforehand in r²SCAN+rVV10 in VASP. The learned potential PET-MAD ranked its faces and endings, and with D3 chose the arrangement, and but for magnetic metals and some other magnets set the film's thinning and inner displacements and each slab's far face, which DFT holds as they are. r²SCAN+rVV10 in our DFT code (PAW, 480 eV, dipole correction) relaxed up to 6 Å on each side of the interface, and the same atoms of each slab alone, for up to three pairs of endings. The values are those of the pair with the highest work of separation less the cost of its two cuts, which is the potential's less what the bare slabs gain in DFT. Band edges are those of the unstrained bulk crystals in HSE06, plus any spin–orbit shift from r²SCAN in VASP, lined up by the atoms' potentials in each slab's middle, and followed to the interface along any field there.", "check_against_measurements": {"summary": "The barriers were compared with published measurements on 249 pairs, whatever face was measured and with a pair's two barriers related by its measured gap, and were 0.45 eV off for electrons and 0.53 for holes (root mean square), with the largest misses on wide gaps. Their differences between two substrates under one metal beat predicting none, though for electrons only narrowly without the gaps of over 5 eV, but those between two metals on one substrate didn't: they were 0.44 eV off against 0.38, though 70% of those measured at 0.2 eV or more had the right sign. The works were compared with those of 62 pairs, mostly from liquid drops on ceramics or glass and then raised by 28% (the median by which the solid metals' calculated surface energies exceed their liquids' measured surface tensions), and were 0.76 J/m² too high on average, most of all on nitrides, SiC and diamond, and their differences were worse than predicting none (1.04 against 0.54 J/m²). The dipole is unchecked. Where two metals' barriers were calculated to differ by 0.65 eV or more, the measured difference was typically a third of that, so a ranking of metals is the calculation's, and may not hold in real contacts. The 25 electron barriers that were calculated at 0.6 eV or less, with 1.5 eV or more for holes, were 0.5 eV too low on average. About a fifth of the library was added after this comparison: most of its magnets, ordered alloys and semimetals, every crystal of over 24 atoms, and those with Pr, Nd or a noble gas. Eleven electron barriers with those metals, seven of them Cr's, were then 0.77 eV off, or 0.43 without Cr on BN, which was 2.2 eV too low. Three more were stopped unfinished.", "properties": {"electron barrier": {"bar": "missed, with an error in a change of substrate of 0.63 eV, against a bar of 0.40 and 1.31 for predicting no change", "least_change_taken_as_resolved": "0.65 eV"}, "hole barrier": {"bar": "missed, with an error in a change of substrate of 0.80 eV, against a bar of 0.40 and 1.71 for predicting no change", "least_change_taken_as_resolved": "0.8 eV"}}, "failed": {"a barrier's change between two metals on one substrate": "an error of 0.44 eV, against a bar of 0.40 and 0.38 for predicting no change", "work of separation": "an error in a change of 1.04 J/m², against a bar of 0.45 and 0.54 for predicting no change"}}, "known_limit": "Against measurements of liquid metals on crystals with a gap, this method's works of separation did worse than predicting no change. They are those of ideal, clean faces, and can be many times the measured ones, above all on diamond, SiC and nitrides. Our DFT code often warns that a k-mesh, which is shifted off Γ, lacks the crystal's symmetry. For 107 bulk crystals with that warning, the HSE06 gaps were within 0.1 eV of VASP's. Its effect on the slabs is untested.", "warnings": ["Nothing tests how far the two crystals would react in time, or whether this interface could be grown. Other faces, endings or oxygen contents can give very different values."], "caution": "Some of these results are doubtful; see the notes after them.", "substrate": {"formula": "SiGe", "space_group": "F-43m", "lattice_lengths_A": [5.53, 5.53, 5.53], "face": "(110)", "cells_in_the_ending": 1, "outer_planes_before_relaxing": "SiGe, SiGe at 2.0 Å", "on_the_relaxed_bare_face": "each element's outermost atom lies at a depth of 0.0 Å for Ge and 0.8 Å for Si", "hse06_gap_eV": 1.01, "r2scan_rvv10_gap_without_spin_orbit_coupling_eV": 0.72, "spin_orbit_coupling_included": true, "bare_ionisation_energy_eV": 5.18, "bare_electron_affinity_eV": 4.17}, "film": {"formula": "Ta", "space_group": "Im-3m", "lattice_lengths_A": [3.294, 3.294, 3.294], "face": "(110)", "cells_in_the_ending": 1, "outer_planes_before_relaxing": "Ta, Ta at 2.3 Å", "note": "The lattice lengths are the unstrained crystal's, and the bare levels the strained film's.", "bare_work_function_eV": 5.08}, "fit": "6 cells of Ta(110) on 2 of SiGe(110), with [1-1-1] along [001], in 43.3 Å² and 82 atoms; the film is strained by −3.1% and −3.1% in the plane and +3.4% along its normal", "values": {"electron_barrier_eV": 0.66, "hole_barrier_eV": 0.35, "work_of_separation_J_per_m2": 3.53, "shortest_distance_across_A": 2.5, "interface_dipole_eV": 0.26}, "standard_errors": {}, "definitions": {"electron_barrier_eV": "The substrate's conduction edge less the Fermi level.", "hole_barrier_eV": "The Fermi level less the substrate's valence edge.", "work_of_separation_J_per_m2": "The energy to part the interface into two relaxed slabs, with the film still strained.", "shortest_distance_across_A": "The shortest distance between an atom of the substrate and one of the film.", "interface_dipole_eV": "How far joining raises the film's levels against the substrate's, from where a common vacuum level puts them."}, "search": ["the learned potential PET-MAD, with D3's dispersion, relaxed 32 placings, and has a work of separation of 3.48 J/m² for this one", "SiGe ends, before relaxing and in one cell of its face, in SiGe, SiGe at 2.0 Å", "the far face of SiGe, away from the interface, is capped with hydrogen, which the count of atoms includes"], "other_endings": [], "bonding": "shortest distance across 2.50 Å (Ta–Si, the film's atom first); contacts within 1.17 times their covalent radii and 0.7 Å of both atoms' shortest: Ta–Si 18.5 per nm² at 2.50–3.08 Å, Ta–Ge 13.9 per nm² at 2.63–2.77 Å", "structure": {"cell_A": [[0.0, 5.53, 0.0], [-7.821, 0.0, 0.0], [0.0, 0.0, 48.0]], "symbols": "Ge Si Ge Si Ge Si Ge Si Ge Si Ge Si Ge Si Ge Si Ge Si Ge Si Ge Si Ge Si H H Ge Si Ge Si Ge Si Ge Si Ge Si Ge Si Ge Si Ge Si Ge Si Ge Si Ge Si Ge Si H H Ta Ta Ta Ta Ta Ta Ta Ta Ta Ta Ta Ta Ta Ta Ta Ta Ta Ta Ta Ta Ta Ta Ta Ta Ta Ta Ta Ta Ta Ta", "substrate_atoms": 52, "positions_from_the_learned_potential_A": [[-1.95, 2.75, 8.04], [-7.81, 1.4, 8.02], [-3.9, 0.0, 9.96], [-1.95, 4.15, 9.96], [-1.95, 2.77, 11.91], [-3.91, 1.38, 11.91], [-3.91, 0.0, 13.87], [-1.96, 4.15, 13.87], [-1.96, 2.77, 15.82], [-3.91, 1.38, 15.82], [-3.91, 5.53, 17.78], [-1.96, 4.15, 17.78], [-1.96, 2.77, 19.73], [-3.91, 1.38, 19.73], [-3.91, 0.0, 21.69], [-1.96, 4.15, 21.69], [-1.96, 2.77, 23.64], [-3.91, 1.38, 23.64], [-3.91, 5.46, 25.54], [-1.93, 4.13, 25.63], [-1.98, 2.66, 27.53], [-3.98, 1.36, 27.41], [-4.59, 0.61, 29.57], [-2.24, 3.25, 29.81], [-1.95, 3.64, 6.79], [-7.81, 0.52, 6.82], [-5.86, 2.75, 8.04], [-3.9, 1.4, 8.02], [-7.81, 0.0, 9.96], [-5.86, 4.15, 9.96], [-5.86, 2.77, 11.91], [-7.82, 1.38, 11.91], [0.0, 0.0, 13.87], [-5.87, 4.15, 13.87], [-5.87, 2.77, 15.82], [0.0, 1.38, 15.82], [0.0, 5.53, 17.78], [-5.87, 4.15, 17.78], [-5.87, 2.77, 19.73], [0.0, 1.38, 19.73], [0.0, 0.0, 21.69], [-5.87, 4.15, 21.69], [-5.87, 2.77, 23.64], [0.0, 1.38, 23.64], [-7.81, 0.03, 25.61], [-5.89, 4.17, 25.58], [-5.8, 2.87, 27.55], [-7.76, 1.41, 27.58], [-7.51, 0.2, 29.59], [-4.8, 3.66, 29.71], [-5.86, 3.64, 6.79], [-3.9, 0.52, 6.82], [-0.94, 4.01, 41.21], [-2.24, 3.09, 38.92], [-0.94, 4.01, 36.49], [-2.24, 3.1, 34.05], [-0.88, 4.17, 31.69], [-3.55, 4.93, 41.21], [-4.85, 4.01, 38.92], [-3.55, 4.93, 36.49], [-4.85, 4.0, 34.07], [-3.5, 4.88, 31.69], [-6.15, 0.32, 41.21], [-7.46, 4.93, 38.92], [-6.15, 0.32, 36.49], [-7.46, 4.93, 34.11], [-6.14, 0.24, 31.75], [-0.94, 1.24, 41.21], [-2.24, 0.32, 38.92], [-0.94, 1.24, 36.49], [-2.24, 0.33, 34.07], [-0.97, 1.41, 31.67], [-3.55, 2.16, 41.21], [-4.85, 1.24, 38.92], [-3.55, 2.16, 36.49], [-4.85, 1.23, 34.09], [-3.62, 2.11, 31.65], [-6.15, 3.08, 41.21], [-7.46, 2.16, 38.92], [-6.15, 3.08, 36.49], [-7.47, 2.16, 34.1], [-6.22, 2.99, 31.77]], "relaxed_positions_A": [[-1.95, 2.75, 8.04], [-7.81, 1.4, 8.02], [-3.9, 0.0, 9.96], [-1.95, 4.15, 9.96], [-1.95, 2.77, 11.91], [-3.91, 1.38, 11.91], [-3.91, 0.0, 13.87], [-1.96, 4.15, 13.87], [-1.96, 2.77, 15.82], [-3.91, 1.38, 15.82], [-3.91, 5.53, 17.78], [-1.96, 4.15, 17.78], [-1.96, 2.77, 19.73], [-3.91, 1.38, 19.73], [-3.91, 0.0, 21.69], [-1.96, 4.15, 21.69], [-1.96, 2.77, 23.64], [-3.91, 1.38, 23.64], [-3.92, 5.44, 25.53], [-1.91, 4.15, 25.62], [-1.95, 2.68, 27.51], [-3.94, 1.38, 27.37], [-4.3, 0.66, 29.56], [-2.3, 3.36, 29.76], [-1.95, 3.64, 6.79], [-7.81, 0.52, 6.82], [-5.86, 2.75, 8.04], [-3.9, 1.4, 8.02], [-7.81, 0.0, 9.96], [-5.86, 4.15, 9.96], [-5.86, 2.77, 11.91], [-7.82, 1.38, 11.91], [0.0, 0.0, 13.87], [-5.87, 4.15, 13.87], [-5.87, 2.77, 15.82], [0.0, 1.38, 15.82], [0.0, 5.53, 17.78], [-5.87, 4.15, 17.78], [-5.87, 2.77, 19.73], [0.0, 1.38, 19.73], [0.0, 0.0, 21.69], [-5.87, 4.15, 21.69], [-5.87, 2.77, 23.64], [0.0, 1.38, 23.64], [-7.8, 0.05, 25.63], [-5.9, 4.15, 25.6], [-5.81, 2.85, 27.61], [-7.76, 1.34, 27.68], [-7.72, -0.13, 29.59], [-4.84, 3.79, 29.71], [-5.86, 3.64, 6.79], [-3.9, 0.52, 6.82], [-0.94, 4.03, 41.2], [-2.24, 3.12, 38.91], [-0.94, 4.04, 36.48], [-2.25, 3.11, 34.09], [-0.91, 4.11, 31.69], [-3.55, 4.96, 41.2], [-4.85, 4.04, 38.91], [-3.55, 4.96, 36.48], [-4.86, 4.03, 34.12], [-3.48, 4.94, 31.74], [-6.15, 0.35, 41.2], [-7.46, 4.96, 38.91], [-6.15, 0.35, 36.48], [-7.43, 4.97, 34.08], [-6.12, 0.29, 31.63], [-0.94, 1.27, 41.2], [-2.24, 0.35, 38.91], [-0.94, 1.27, 36.48], [-2.22, 0.35, 34.1], [-0.97, 1.35, 31.66], [-3.55, 2.19, 41.2], [-4.85, 1.27, 38.91], [-3.55, 2.19, 36.48], [-4.86, 1.26, 34.08], [-3.63, 2.16, 31.65], [-6.15, 3.11, 41.2], [-7.46, 2.19, 38.91], [-6.15, 3.11, 36.48], [-7.47, 2.2, 34.1], [-6.22, 3.04, 31.77]], "largest_force_eV_per_A": 0.062}, "notes_on_the_results": {"warnings": ["Alone, the slab of SiGe has states deep in its gap, as a face that isn't fully reconstructed does. Its bare levels, the dipole and the work may therefore be far from a real surface's, and so may the line-up where the crystals hardly bond.", "The crystals have begun to react or mix, and the values include that. These atoms have lost at least half of their shortest bonds to their own crystal, and are bonded to the other: 1 Si of SiGe (from Ge to Ta) and 1 Ge of SiGe (from Si to Ta)."]}, "run_times": ["structure search with the learned potential PET-MAD and D3 (82 atoms): 136 s on 16 vCPUs (AMD EPYC).", "r²SCAN+rVV10 potentials and edges of a bulk crystal in our DFT code (2 atoms): 3 s on 16 vCPUs (AMD EPYC).", "HSE06 band edges of a bulk crystal in our DFT code (2 atoms): 4 s on 16 vCPUs (AMD EPYC).", "r²SCAN+rVV10 relaxation of a slab in our DFT code, 3 runs (30 to 82 atoms): 40 to 119 s each on 16 vCPUs (AMD EPYC, Intel Xeon).", "r²SCAN+rVV10 single point of a slab in our DFT code, 3 runs (30 to 82 atoms): 37 to 146 s each on 16 vCPUs (AMD EPYC, Intel Xeon)."]}